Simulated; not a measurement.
{"formula": "Cs3WS4", "space_group": "Pnma", "property": "Bader charges", "method": {"name": "r²SCAN+rVV10, with Bader's analysis of the density", "program": "our DFT code", "known_error": "In our tests on over 100 crystals, our DFT code's and VASP's mean charges of an element differed by 0.01 e in the median, and by about 0.3 e at most, in perchlorates, where our DFT code's match a calculation with all the electrons."}, "notes": ["A Bader charge is not an oxidation state: in a salt it's usually smaller, and in an alloy it also counts how the atoms share the space.", "Our own script averages the atoms' charges, and gives any maximum of the density on a bond between two like atoms of a non-metal or metalloid to those atoms.", "The values leave out spin–orbit coupling.", "The remaining notes are on the crystal's structure and ground state.", "The magnetic orders were compared without spin–orbit coupling, which is strong on W, and can change which is lowest.", "r²SCAN+rVV10 can choose the wrong magnetic order, or give one to a crystal that really has none."], "caution": "The crystal's structure or ground state is in some doubt; see the notes after the results.", "structure": {"cell": {"a": 9.791, "b": 11.391, "c": 9.914}, "sites": [["Cs", "4c", 0.1501, 0.25, 0.0837], ["Cs", "8d", 0.0409, 0.5387, 0.294], ["W", "4c", 0.2256, 0.25, 0.519], ["S", "4c", 0.0158, 0.25, 0.4263], ["S", "4c", 0.214, 0.25, 0.7446], ["S", "8d", 0.1713, 0.5827, 0.9593]], "relaxed_in": "r²SCAN+rVV10", "starting_structure": "a guess, made by putting other elements into another crystal's structure, and relaxing or resizing it with learned potentials"}, "values": {"mean_charges_e": {"Cs": 0.81, "W": 1.67, "S": -1.02}, "mean_basin_volumes_Å3": {"Cs": 38.2, "W": 16.2, "S": 36.3}}, "ground_state": {"method": "r²SCAN+rVV10", "program": "our DFT code", "energy_above_hull_meV_per_atom": 0, "magnetic_order": "antiferromagnetic"}, "notes_on_the_results": {"notes": ["The remaining notes are on the crystal's structure and ground state.", "Calculated moments can open a gap as narrow as this crystal's in one that is really a metal, as r²SCAN's do in TaSe₂, though a real gap may also be wider."]}, "run_times": {"this_property": ["Our DFT code, r²SCAN+rVV10 single point with Bader charges (32 atoms, 36 k-points, spin-polarised): 82 s on 16 vCPUs (AMD EPYC)."]}}